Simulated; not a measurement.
{"formula": "Y2Pt4GaSn3", "space_group": "P-4m2", "property": "plasma frequency and Fermi velocity", "method": {"name": "r²SCAN", "program": "The DFT code and BoltzTraP2 26.3.1", "known_error": "In our tests on 28 metals, its plasma frequencies missed the measured ones by 13% in the median and were mostly too high, most of all in the magnets Fe and FeSn, at 1.7 and 2.6 times the measured."}, "notes": ["BoltzTraP2 interpolated the bands from 1560 irreducible k-points. The sums over the Fermi surface are at 300 K, without spin–orbit coupling. The plasma frequency is Drude's, unscreened. All electrons are taken to have one mean free path λ, which isn't calculated. Correlations that make electrons heavier are left out."], "values": {"plasma_frequency_eV": 4.68, "rms_fermi_velocity_1e5_m_per_s": 6.01, "resistivity_times_mean_free_path_1e-16_ohm_m2": 14.1, "lowest_plasma_frequency_eV": 3.41, "highest_plasma_frequency_eV": 5.2, "resistivity_times_mean_free_path_along_best_axis_1e-16_ohm_m2": 11.5, "resistivity_times_mean_free_path_along_worst_axis_1e-16_ohm_m2": 26.2}, "structure": {"cell": {"a": 4.392, "c": 10.838}, "sites": [["Y", "2g", 0, 0.5, 0.254], ["Pt", "1a", 0, 0, 0], ["Pt", "1b", 0.5, 0.5, 0], ["Pt", "2g", 0, 0.5, 0.6289], ["Ga", "1c", 0.5, 0.5, 0.5], ["Sn", "1d", 0, 0, 0.5], ["Sn", "2g", 0, 0.5, 0.8648]], "relaxed_in": "r²SCAN", "starting_structure": "a guess, made by putting other elements into a known structure and scaling its cell"}, "ground_state": {"method": "r²SCAN", "program": "dft", "energy_above_hull_meV_per_atom": 109, "magnetic_order": "none"}, "notes_on_the_results": {"notes": ["The plasma frequency is 5.20 eV in the ab plane and 3.41 along c, with a root mean square of 4.68. On their own k-mesh, these sums have 0.48 states per eV and atom at the Fermi level.", "The resistivity times λ is 11.5 × 10⁻¹⁶ Ω m² in the ab plane and 26.2 along c, with a harmonic mean of 14.1."]}, "run_times": {"this_property": ["r²SCAN single point with band energies (10 atoms, 256 k-points, bands at 50 k-points): 37 s on 4 vCPUs (AMD EPYC).", "r²SCAN single point with band energies, 9 runs (10 atoms, 256 k-points): from 14 s (bands at 105 k-points) to 59 s (bands at 320 k-points) on 16 vCPUs (AMD EPYC), summing to 5.0 min.", "BoltzTraP2, band interpolation and Boltzmann transport, 5 runs (10 atoms, 6 bands): from 5 s (252 irreducible k-points) to 16 s (1,560 irreducible k-points) on 4 vCPUs (AMD EPYC), summing to 41 s.", "Together these used 85 vCPU-minutes."]}}